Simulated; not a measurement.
{"series": "Crystals of O and Ti", "what_changes": "the composition, and with it the structure", "about": "These values are gathered from the members' own records, and the series may have further members that aren't given here. A pair of members is compared in the methods that have both. The methods disagree on it if two put it in opposite orders, each by more than any stated margin, and it's otherwise too close to tell if one is within that margin. Signs are counted likewise. A percentage is null where the mean size is within the margin. Agreement between methods doesn't show that they're right.", "quantities": [{"quantity": "the static energy of formation from the elements, in eV an atom", "methods_and_checks": ["Plane-wave PAW DFT, with no Hubbard U or spin–orbit coupling. rev-vdW-DF2 made the structures, and the other functionals are single points on those. Each energy had a search for lower electronic states, and is extrapolated to no smearing. optB88-vdW is close kin to rev-vdW-DF2, so their agreement shows little, and RPBE has no dispersion, which leaves layered and molecular crystals strained or unbound. O is counted from the free molecule. This sort of solid hasn't been checked against measurements here."], "members": [{"member": "TiO2 in Pbca (61)", "rev-vdW-DF2": -3.21, "r²SCAN+rVV10": -3.386, "optB88-vdW": -3.307, "RPBE": -2.845}, {"member": "Ti7O13 in P-1 (2)", "rev-vdW-DF2": -3.184, "r²SCAN+rVV10": -3.356, "optB88-vdW": -3.282, "RPBE": -2.805}, {"member": "Ti6O11 in P-1 (2)", "rev-vdW-DF2": -3.179, "r²SCAN+rVV10": -3.351, "optB88-vdW": -3.277, "RPBE": -2.8}, {"member": "Ti5O9 in P-1 (2)", "rev-vdW-DF2": -3.172, "r²SCAN+rVV10": -3.342, "optB88-vdW": -3.269, "RPBE": -2.791}, {"member": "Ti4O7 in P-1 (2)", "rev-vdW-DF2": -3.16, "r²SCAN+rVV10": -3.327, "optB88-vdW": -3.257, "RPBE": -2.778}, {"member": "Ti3O5 in C2/m (12)", "rev-vdW-DF2": -3.134, "r²SCAN+rVV10": -3.29, "optB88-vdW": -3.228, "RPBE": -2.76}, {"member": "Ti2O3 in Pnma (62)", "rev-vdW-DF2": -3.091, "r²SCAN+rVV10": -3.254, "optB88-vdW": -3.17, "RPBE": -2.632}, {"member": "TiO in P-62m (189)", "rev-vdW-DF2": -2.758, "r²SCAN+rVV10": -2.884, "optB88-vdW": -2.823, "RPBE": -2.355}, {"member": "Ti2O in P-3m1 (164)", "rev-vdW-DF2": -1.939, "r²SCAN+rVV10": -2.042, "optB88-vdW": -1.98, "RPBE": -1.662}, {"member": "Ti3O in P-31c (163)", "rev-vdW-DF2": -1.498, "r²SCAN+rVV10": -1.577, "optB88-vdW": -1.525, "RPBE": -1.291}, {"member": "Ti6O in P-31c (163)", "rev-vdW-DF2": -0.875, "r²SCAN+rVV10": -0.923, "optB88-vdW": -0.888, "RPBE": -0.76}], "agreement": {"margin": 0.01, "all methods": {"on_each_member's_sign": {"agree": 11, "disagree": 0}, "on_each_pair's_order": {"agree": 53, "disagree": 0, "too_close_to_tell": 2}}, "r²SCAN+rVV10 against rev-vdW-DF2": {"on_each_member's_sign": {"agree": 11, "disagree": 0}, "on_each_pair's_order": {"agree": 53, "disagree": 0, "too_close_to_tell": 2}, "mean_difference": -0.139, "mean_absolute_difference_as_percent_of_the_mean_size": 5.2, "mean_absolute_difference_in_changes_between_members_as_percent_of_their_mean_size": 5.7}, "optB88-vdW against rev-vdW-DF2": {"on_each_member's_sign": {"agree": 11, "disagree": 0}, "on_each_pair's_order": {"agree": 53, "disagree": 0, "too_close_to_tell": 2}, "mean_difference": -0.0733, "mean_absolute_difference_as_percent_of_the_mean_size": 2.8, "mean_absolute_difference_in_changes_between_members_as_percent_of_their_mean_size": 4.2}, "RPBE against rev-vdW-DF2": {"on_each_member's_sign": {"agree": 11, "disagree": 0}, "on_each_pair's_order": {"agree": 53, "disagree": 0, "too_close_to_tell": 2}, "mean_difference": 0.338, "mean_absolute_difference_as_percent_of_the_mean_size": 12.7, "mean_absolute_difference_in_changes_between_members_as_percent_of_their_mean_size": 12.4}}}]}